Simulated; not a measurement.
{"subject": "Diffusion of Ag's own atoms along the Σ9 (221)[1-10] symmetric tilt boundary of Ag (fcc)", "series": ["Solutes and the host's own atoms diffusing along the Σ9 (221)[1-10] symmetric tilt boundary of Ag (fcc), in which the moving element changes", "Diffusion of the host's own atoms along grain boundaries of Ag (fcc), in which the boundary changes", "Diffusion of the host's own atoms along the Σ9 (221)[1-10] symmetric tilt boundary of metals, in which the host changes"], "method": "Plane-wave PAW r²SCAN, at a cutoff of 420 eV, with no spin–orbit coupling, zero-point energy, tunnelling or entropy. The periodic cell has 120 sites and one defect, 8.7 Å from its images. Its size is fixed, as are the atoms at its second boundary, 14.0 Å away. The perfect crystal's cell has 108 sites, and meshes that are about as dense. A learned potential proposed the defect's forms and the hops between them, some of several atoms at once, within about 4.5 Å of the boundary. An optimiser of ours then relaxed on r²SCAN's forces the forms that might be lowest, and the forms and saddles of the lowest routes, aiming at 0.03 eV/Å, on 5 k-points and with a Gaussian smearing of 0.25 eV. Those runs had no spin. Each relaxed hop was traced from end to end, in steps that move no atom by more than about 1 Å, so a short one may have no points but its ends and its top. No frequencies were calculated. Each energy is a single point on 28 k-points, with a search for lower electronic states, extrapolated from a smearing of 0.15 eV. There the program solves a few k-points and interpolates to the rest, and the search's trials take a coarser mesh. The other methods are such single points on r²SCAN's deciding structures, on 28 k-points, scaled to their own volume of Ag: PBEsol (330 eV, lengths × 0.9869) and RPBE (330 eV, lengths × 1.0255). Lengths, charges and moments are r²SCAN's. A route is a chain of hops that carries the defect on without end, at least partly along the named direction, and its migration barrier is its highest point over that defect's lowest form. An activation energy adds the cost of forming that defect, with the host's atoms taken from or given to the perfect crystal.", "known_errors": "In random cases without a gap, a second search, twice as hard and on another potential, changed the easiest direction's value by 0.03 eV on average (2% of the mean value), and by over 0.1 eV in 4 of 32, and the other direction's by 0.02 eV on average (1% of the mean value), and by over 0.1 eV in 3 of 32. In tests, mostly of metals' grain boundaries, a new search in a cell of about twice the area changed the easiest direction's value by 0.15 eV on average (8% of the mean value), and by over 0.1 eV in 7 of 12, and the other direction's by 0.13 eV on average (6% of the mean value), and by over 0.1 eV in 3 of 11. One ordered boundary or interface at 0 K isn't a real one, which is more disordered and has many routes.", "lab_check": "This sort missed its lab check, of activation energies in metals. Differences between guests in one metal were off by 0.41 eV, or 148% of their measured size. Differences between metals' self-diffusion were off by 0.50 eV, or 54% of their measured size. Most guests' measurements are of the triple product, which includes segregation, and were compared with the route's top over the guest in the perfect crystal. The median of three of our higher-energy boundaries stood for a polycrystal. Each was taken in its easiest direction, though a real polycrystal needs the harder ones too.", "clean_boundary": {"method": "r²SCAN", "crystal": "fcc", "sigma": 9, "disorientation_deg": 38.94, "energy_J_m2": 0.464, "excess_volume_A": 0.3, "work_of_separation_J_m2": 1.58, "roomiest_hole_radius_A": 2.25, "roomiest_hole_radius_in_the_bulk_A": 2.05, "repeat_in_coincidence_cells": 1, "found_by": "A search of 3,319 trials on interatomic potentials, ranked by the learned PET-MAD, varied the grains' slide, the boundary's number of atoms and its repeat, at the crystal's composition. r²SCAN relaxed the lowest candidates, and this is the lowest of those that ended soundly, or the simplest that ties with it."}, "doubts": ["Some of these results are doubtful; see the notes after them."], "in_the_perfect_crystal": [{"defect": "the Ag vacancy", "searched": {"PET-MAD": {"starts": 5, "forms": 1, "paths": 1}, "r²SCAN": {"forms": 1, "paths": 1}}, "forms": [{"form": "A", "emptiest_Ag_site_before_it_was_emptied": {"neighbours_A": {"Ag": [2.9, 2.9, 2.9, 2.9, 2.9, 2.9, 2.9, 2.9, 2.9, 2.9, 2.9, 2.9]}, "next_atom_beyond_those_A": 4.11, "Voronoi_volume_A3": 17.3}, "nearest_atom_to_that_site_now_A": 2.86, "over_the_lowest_form_eV": {"r²SCAN": 0.0}}], "formation_energy_eV": {"r²SCAN": 0.84, "PBEsol": 0.99, "RPBE": 0.66}, "main_hops": [{"hop": 1, "between_forms": ["A", "A"], "atoms_that_move_A": [["Ag", 2.83]], "Ag_at_the_top": {"neighbours_A": {"Ag": [2.68, 2.68, 2.68, 2.68, 3.12, 3.12, 3.12, 3.12]}, "next_atom_beyond_those_A": 3.8, "Voronoi_volume_A3": 21.7, "Bader_charge_e": 0.03}, "top_over_its_two_ends_eV": {"r²SCAN": [0.61, 0.61]}, "top_over_the_lowest_form_eV": {"r²SCAN": 0.61}}], "lowest_route_in_any_direction": {"hops_in_a_repeat": 1, "repeat_A": 2.9, "highest_hop": 1, "migration_barrier_eV": {"r²SCAN": 0.61, "PBEsol": 0.72, "RPBE": 0.52}}}, {"defect": "the Ag interstitial", "searched": {"PET-MAD": {"starts": 36, "forms": 2, "paths": 397}, "r²SCAN": {"forms": 1, "paths": 1, "further_tops_looked_at": 5}}, "forms": [{"form": "A", "Ag_atom_farthest_off_a_site": {"neighbours_A": {"Ag": [2.46, 2.57, 2.58, 2.58, 2.58, 2.85, 3.03, 3.04, 3.05, 3.05]}, "next_atom_beyond_those_A": 4.12, "Voronoi_volume_A3": 15.5, "from_the_nearest_Ag_site_A": 1.23, "Bader_charge_e": -0.05}, "host_atoms_well_off_their_sites": 2, "over_the_lowest_form_eV": {"r²SCAN": 0.0}}], "formation_energy_eV": {"r²SCAN": 2.99, "PBEsol": 3.49, "RPBE": 2.56}, "main_hops": [{"hop": 1, "between_forms": ["A", "A"], "atoms_that_move_A": [["Ag", 1.16], ["Ag", 0.91], ["Ag", 0.91]], "Ag_at_the_top": {"neighbours_A": {"Ag": [2.49, 2.49, 2.55, 2.56, 2.65, 2.65, 3.02, 3.03]}, "next_atom_beyond_those_A": 3.53, "Voronoi_volume_A3": 15.6, "Bader_charge_e": -0.05}, "top_over_its_two_ends_eV": {"r²SCAN": [0.07, 0.07]}, "top_over_the_lowest_form_eV": {"r²SCAN": 0.07}}], "lowest_route_in_any_direction": {"hops_in_a_repeat": 2, "repeat_A": 4.11, "highest_hop": 1, "migration_barrier_eV": {"r²SCAN": 0.07, "PBEsol": 0.09, "RPBE": 0.07}}}], "at_the_boundary": [{"defect": "the Ag vacancy", "searched": {"PET-MAD": {"starts": 30, "forms": 7, "paths": 28}, "r²SCAN": {"forms": 7, "paths": 1, "further_tops_looked_at": 1}}, "forms": [{"form": "A", "emptiest_Ag_site_before_it_was_emptied": {"height_A": 0.62, "neighbours_A": {"Ag": [2.72, 2.82, 2.83, 2.83, 2.85, 2.85, 2.86, 2.86, 2.9, 2.9]}, "next_atom_beyond_those_A": 3.98, "Voronoi_volume_A3": 17.9}, "nearest_atom_to_that_site_now_A": 1.8, "host_atoms_well_off_their_sites": 1, "over_the_lowest_form_eV": {"r²SCAN": 0.0}}, {"form": "B", "emptiest_Ag_site_before_it_was_emptied": {"height_A": 1.22, "neighbours_A": {"Ag": [2.72, 2.83, 2.83, 2.87, 2.9, 2.9, 2.91, 2.91, 2.93, 2.93]}, "next_atom_beyond_those_A": 3.56, "Voronoi_volume_A3": 18.8}, "nearest_atom_to_that_site_now_A": 2.35, "over_the_lowest_form_eV": {"r²SCAN": 0.09}}, {"form": "C", "emptiest_Ag_site_before_it_was_emptied": {"height_A": 3.91, "neighbours_A": {"Ag": [2.87, 2.89, 2.89, 2.9, 2.9, 2.9, 2.91, 2.91, 2.92, 2.92, 2.95, 2.95]}, "next_atom_beyond_those_A": 4.06, "Voronoi_volume_A3": 17.4}, "nearest_atom_to_that_site_now_A": 2.68, "over_the_lowest_form_eV": {"r²SCAN": 0.25}}, {"form": "D", "emptiest_Ag_site_before_it_was_emptied": {"height_A": 4.58, "neighbours_A": {"Ag": [2.88, 2.88, 2.89, 2.89, 2.9, 2.9, 2.9, 2.9, 2.9, 2.9, 2.92, 2.93]}, "next_atom_beyond_those_A": 4.06, "Voronoi_volume_A3": 17.3}, "nearest_atom_to_that_site_now_A": 2.8, "over_the_lowest_form_eV": {"r²SCAN": 0.31}}, {"form": "E", "emptiest_Ag_site_before_it_was_emptied": {"height_A": 1.8, "neighbours_A": {"Ag": [2.86, 2.86, 2.87, 2.87, 2.9, 2.9, 2.93, 2.93, 2.93, 2.95, 2.95]}, "next_atom_beyond_those_A": 3.56, "Voronoi_volume_A3": 18.3}, "nearest_atom_to_that_site_now_A": 2.78, "over_the_lowest_form_eV": {"r²SCAN": 0.35}}], "formation_energy_eV": {"r²SCAN": 0.53, "PBEsol": 0.6, "RPBE": 0.42}, "main_hops": [{"hop": 1, "between_forms": ["A", "A"], "atoms_that_move_A": [["Ag", 2.56], ["Ag", 1.91], ["Ag", 0.98]], "Ag_at_the_top": {"height_A": 0.4, "neighbours_A": {"Ag": [2.72, 2.76, 2.8, 2.81, 2.9, 2.94, 2.95, 3.22, 3.41, 3.41]}, "next_atom_beyond_those_A": 3.68, "Voronoi_volume_A3": 20.3, "Bader_charge_e": 0.02}, "top_over_its_two_ends_eV": {"r²SCAN": [0.18, 0.18]}, "top_over_the_lowest_form_eV": {"r²SCAN": 0.18}}], "lowest_route_along_[1-10]": {"hops_in_a_repeat": 2, "repeat_A": {"[1-10]": 2.9, "[11-4]": 0.0}, "highest_hop": 1, "migration_barrier_eV": {"r²SCAN": 0.18, "PBEsol": 0.2, "RPBE": 0.17}}, "lowest_route_along_[11-4]": {"hops_in_a_repeat": 2, "repeat_A": {"[1-10]": 2.9, "[11-4]": 8.71}, "highest_hop": 1, "migration_barrier_eV": {"r²SCAN": 0.18, "PBEsol": 0.2, "RPBE": 0.17}}}, {"defect": "the Ag interstitial", "searched": {"PET-MAD": {"starts": 68, "forms": 5, "paths": 94}, "r²SCAN": {"forms": 5, "paths": 3, "further_tops_looked_at": 12}}, "forms": [{"form": "A", "Ag_atom_farthest_off_a_site": {"height_A": 0.57, "neighbours_A": {"Ag": [2.57, 2.62, 2.64, 2.66, 2.69, 2.71, 2.74, 2.76]}, "next_atom_beyond_those_A": 3.5, "Voronoi_volume_A3": 16.3, "from_the_nearest_Ag_site_A": 2.12, "Bader_charge_e": -0.04}, "host_atoms_well_off_their_sites": 1, "over_the_lowest_form_eV": {"r²SCAN": 0.0}}, {"form": "B", "Ag_atom_farthest_off_a_site": {"height_A": 0.17, "neighbours_A": {"Ag": [2.63, 2.77, 2.78, 2.78, 2.78, 2.79, 2.89, 2.9, 2.94, 2.95]}, "next_atom_beyond_those_A": 3.41, "Voronoi_volume_A3": 17.0, "from_the_nearest_Ag_site_A": 2.02, "Bader_charge_e": -0.01}, "host_atoms_well_off_their_sites": 8, "over_the_lowest_form_eV": {"r²SCAN": 0.13}}, {"form": "C", "Ag_atom_farthest_off_a_site": {"height_A": 0.18, "neighbours_A": {"Ag": [2.61, 2.72, 2.77, 2.79, 2.79, 2.8, 2.87, 2.9, 2.97, 3.16, 3.2]}, "next_atom_beyond_those_A": 3.73, "Voronoi_volume_A3": 17.4, "from_the_nearest_Ag_site_A": 1.92, "Bader_charge_e": 0.0}, "host_atoms_well_off_their_sites": 6, "over_the_lowest_form_eV": {"r²SCAN": 0.26}}, {"form": "D", "Ag_atom_farthest_off_a_site": {"height_A": 0.03, "neighbours_A": {"Ag": [2.67, 2.68, 2.72, 2.77, 2.78, 2.82, 2.82, 2.86]}, "next_atom_beyond_those_A": 3.18, "Voronoi_volume_A3": 17.7, "from_the_nearest_Ag_site_A": 1.95, "Bader_charge_e": -0.0}, "host_atoms_well_off_their_sites": 2, "over_the_lowest_form_eV": {"r²SCAN": 0.31}}], "formation_energy_eV": {"r²SCAN": 0.81, "PBEsol": 0.93, "RPBE": 0.72}, "main_hops": [{"hop": 1, "between_forms": ["D", "B"], "atoms_that_move_A": [["Ag", 1.39], ["Ag", 1.38], ["Ag", 1.35], ["Ag", 1.29], ["Ag", 1.24], ["Ag", 1.23], ["Ag", 1.06]], "Ag_at_the_top": {"height_A": 0.69, "neighbours_A": {"Ag": [2.74, 2.75, 2.81, 2.83, 2.87, 2.88, 2.92, 3.02, 3.03, 3.12]}, "next_atom_beyond_those_A": 3.52, "Voronoi_volume_A3": 18.8, "Bader_charge_e": 0.01}, "top": "Its higher end, as no barrier was found between the two.", "top_over_its_two_ends_eV": {"r²SCAN": [0.0, 0.18]}, "top_over_the_lowest_form_eV": {"r²SCAN": 0.31}}, {"hop": 2, "between_forms": ["A", "D"], "atoms_that_move_A": [["Ag", 1.31]], "Ag_at_the_top": {"height_A": 0.05, "neighbours_A": {"Ag": [2.61, 2.68, 2.69, 2.7, 2.75, 2.76, 2.95, 3.16]}, "next_atom_beyond_those_A": 3.52, "Voronoi_volume_A3": 18.5, "Bader_charge_e": -0.0}, "top": "Its higher end, as no barrier was found between the two.", "top_over_its_two_ends_eV": {"r²SCAN": [0.31, 0.0]}, "top_over_the_lowest_form_eV": {"r²SCAN": 0.31}}, {"hop": 3, "between_forms": ["A", "A"], "atoms_that_move_A": [["Ag", 2.57], ["Ag", 2.4], ["Ag", 2.22]], "Ag_at_the_top": {"height_A": 1.78, "neighbours_A": {"Ag": [2.65, 2.65, 2.65, 2.72, 2.81, 2.82, 2.86, 2.98, 3.17]}, "next_atom_beyond_those_A": 3.42, "Voronoi_volume_A3": 17.7, "Bader_charge_e": -0.02}, "top_over_its_two_ends_eV": {"r²SCAN": [0.37, 0.37]}, "top_over_the_lowest_form_eV": {"r²SCAN": 0.37}}], "lowest_route_along_[1-10]": {"highest_hop": 2, "migration_barrier_eV": {"r²SCAN": 0.31, "PBEsol": 0.36, "RPBE": 0.29}}, "lowest_route_along_[11-4]": {"hops_in_a_repeat": 2, "repeat_A": {"[1-10]": 8.71, "[11-4]": 8.71}, "highest_hop": 3, "migration_barrier_eV": {"r²SCAN": 0.37, "PBEsol": 0.44, "RPBE": 0.33}}}], "result": {"in the perfect crystal": {"carried_in_r²SCAN_by": "the Ag vacancy", "activation_energy_eV": {"r²SCAN": 1.45, "PBEsol": 1.72, "RPBE": 1.18}}, "along [1-10]": {"carried_in_r²SCAN_by": "the Ag vacancy", "activation_energy_eV": {"r²SCAN": 0.71, "PBEsol": 0.8, "RPBE": 0.58}}, "along [11-4]": {"carried_in_r²SCAN_by": "the Ag vacancy", "activation_energy_eV": {"r²SCAN": 0.71, "PBEsol": 0.8, "RPBE": 0.58}}, "easiest_direction_less_the_perfect_crystal_eV": {"r²SCAN": -0.74, "PBEsol": -0.92, "RPBE": -0.6}, "agreement": "The methods agree on the sign. In r²SCAN, PBEsol and RPBE the activation energy is lower along the boundary. They span 0.32 eV, or 35% of the largest.", "log10_rates": {"about": "The common logarithm of (kT/h) exp(−E/kT), per second, with that activation energy as E. The prefactor is assumed, and entropies and correlation are left out, so it may be off by a few powers of ten.", "at_100_C": {"easiest direction": {"r²SCAN": 3.3, "PBEsol": 2.1, "RPBE": 5.1, "spread": 3.0}, "perfect crystal": {"r²SCAN": -6.7, "PBEsol": -10.3, "RPBE": -3.0, "spread": 7.3}}, "at_400_C": {"easiest direction": {"r²SCAN": 7.8, "PBEsol": 7.2, "RPBE": 8.8, "spread": 1.6}, "perfect crystal": {"r²SCAN": 2.3, "PBEsol": 0.3, "RPBE": 4.3, "spread": 4.0}}}}, "structures": {"of": "the Ag vacancy, at the boundary, relaxed in r²SCAN", "cell_A": [[8.7081, 0.0, 0.0], [0.0, 8.7081, 0.0], [0.0, 0.0, 27.9773]], "boundary_at_z_A": 13.99, "symbols": "Ag Ag Ag Ag Ag Ag Ag Ag Ag Ag Ag Ag Ag Ag Ag Ag Ag Ag Ag Ag Ag Ag Ag Ag Ag Ag Ag Ag Ag Ag Ag Ag Ag Ag Ag Ag Ag Ag Ag Ag Ag Ag Ag Ag Ag Ag Ag Ag Ag Ag Ag Ag Ag Ag Ag Ag Ag Ag Ag Ag Ag Ag Ag Ag Ag Ag Ag Ag Ag Ag Ag Ag Ag Ag Ag Ag Ag Ag Ag Ag Ag Ag Ag Ag Ag Ag Ag Ag Ag Ag Ag Ag Ag Ag Ag Ag Ag Ag Ag Ag Ag Ag Ag Ag Ag Ag Ag Ag Ag Ag Ag Ag Ag Ag Ag Ag Ag Ag Ag", "lowest_form_A": [[1.45, 1.01, 0.62], [0.0, 3.36, 1.22], [1.45, 5.84, 1.8], [0.0, 1.49, 26.17], [1.45, 7.72, 26.75], [0.0, 5.37, 27.36], [4.35, 1.01, 0.62], [2.9, 3.36, 1.22], [4.35, 5.84, 1.8], [2.9, 1.49, 26.17], [4.35, 7.72, 26.75], [2.9, 5.37, 27.36], [7.26, 1.01, 0.62], [5.8, 3.36, 1.22], [7.26, 5.84, 1.8], [5.8, 1.49, 26.17], [7.26, 7.72, 26.75], [5.8, 5.37, 27.36], [0.0, 8.21, 2.55], [1.45, 1.94, 3.3], [0.0, 4.39, 3.92], [1.45, 6.8, 4.61], [-0.0, 0.5, 5.34], [1.45, 2.95, 6.0], [-0.0, 5.37, 6.68], [1.45, 7.78, 7.39], [-0.0, 1.51, 8.08], [1.44, 3.93, 8.75], [-0.0, 6.35, 9.44], [1.44, 8.79, 10.14], [-0.01, 2.52, 10.88], [1.42, 4.92, 11.54], [-0.01, 7.33, 12.16], [1.4, 1.09, 12.95], [1.42, 7.56, 14.58], [0.0, 4.95, 14.18], [1.42, 2.82, 15.67], [-0.0, 0.47, 16.44], [1.43, 6.75, 17.25], [-0.0, 4.31, 17.73], [1.44, 1.91, 18.5], [0.0, 8.22, 19.26], [1.44, 5.76, 19.91], [-0.0, 3.35, 20.56], [1.45, 0.96, 21.3], [-0.0, 7.24, 21.98], [1.45, 4.8, 22.63], [0.0, 2.41, 23.37], [1.45, 0.01, 24.06], [-0.0, 6.26, 24.67], [1.45, 3.84, 25.42], [2.9, 8.21, 2.55], [4.35, 1.94, 3.3], [2.9, 4.39, 3.92], [4.35, 6.8, 4.6], [2.9, 0.5, 5.33], [4.35, 2.94, 5.98], [2.9, 5.37, 6.67], [4.35, 7.77, 7.37], [2.9, 1.5, 8.05], [4.35, 3.93, 8.71], [2.89, 6.34, 9.43], [4.35, 8.75, 10.11], [2.89, 2.48, 10.75], [4.35, 4.93, 11.46], [2.9, 7.31, 12.17], [4.34, 1.05, 12.85], [2.88, 3.41, 13.35], [4.35, 7.61, 14.58], [2.86, 5.3, 15.26], [4.35, 2.82, 15.75], [2.89, 0.46, 16.45], [4.35, 6.76, 17.26], [2.9, 4.29, 17.88], [4.35, 1.88, 18.52], [2.9, 8.22, 19.27], [4.35, 5.77, 19.94], [2.9, 3.34, 20.6], [4.35, 0.95, 21.32], [2.9, 7.24, 21.98], [4.35, 4.8, 22.65], [2.9, 2.41, 23.38], [4.35, 0.0, 24.06], [2.9, 6.26, 24.67], [4.35, 3.84, 25.43], [5.81, 8.21, 2.55], [7.26, 1.94, 3.3], [5.81, 4.39, 3.92], [7.26, 6.8, 4.61], [5.8, 0.5, 5.33], [7.26, 2.95, 6.0], [5.81, 5.37, 6.67], [7.26, 7.78, 7.39], [5.8, 1.5, 8.05], [7.26, 3.93, 8.75], [5.81, 6.34, 9.43], [7.26, 8.79, 10.14], [5.8, 2.48, 10.75], [7.28, 4.92, 11.54], [5.8, 7.31, 12.17], [7.28, 1.09, 12.95], [5.82, 3.41, 13.36], [7.29, 7.56, 14.58], [5.85, 5.3, 15.26], [7.29, 2.82, 15.66], [5.82, 0.46, 16.45], [7.28, 6.75, 17.25], [5.81, 4.29, 17.88], [7.26, 1.9, 18.5], [5.81, 8.22, 19.26], [7.27, 5.76, 19.91], [5.8, 3.34, 20.6], [7.26, 0.96, 21.3], [5.81, 7.24, 21.98], [7.26, 4.8, 22.63], [5.81, 2.41, 23.38], [7.26, 0.01, 24.06], [5.81, 6.26, 24.67], [7.26, 3.84, 25.42]], "top_of_the_easiest_route_A": [[1.45, 1.01, 0.62], [0.0, 3.36, 1.22], [1.45, 5.84, 1.8], [0.0, 1.49, 26.17], [1.45, 7.72, 26.75], [0.0, 5.37, 27.36], [4.35, 1.01, 0.62], [2.9, 3.36, 1.22], [4.35, 5.84, 1.8], [2.9, 1.49, 26.17], [4.35, 7.72, 26.75], [2.9, 5.37, 27.36], [7.26, 1.01, 0.62], [5.8, 3.36, 1.22], [7.26, 5.84, 1.8], [5.8, 1.49, 26.17], [7.26, 7.72, 26.75], [5.8, 5.37, 27.36], [-0.01, 8.19, 2.55], [1.44, 1.9, 3.3], [-0.02, 4.34, 3.92], [1.43, 6.74, 4.6], [-0.02, 0.42, 5.34], [1.42, 2.85, 6.0], [-0.04, 5.27, 6.67], [1.41, 7.66, 7.4], [-0.03, 1.37, 8.07], [1.37, 3.8, 8.73], [-0.04, 6.2, 9.45], [1.43, 8.62, 10.18], [-0.1, 2.28, 10.82], [1.36, 4.72, 11.54], [-0.01, 7.19, 12.16], [0.33, 2.19, 13.58], [1.59, 8.34, 14.28], [0.07, 5.06, 14.19], [1.53, 3.15, 15.88], [0.08, 0.71, 16.44], [1.43, 6.95, 17.04], [0.03, 4.53, 17.83], [1.5, 2.08, 18.55], [0.04, 8.36, 19.21], [1.47, 5.94, 19.88], [0.03, 3.49, 20.59], [1.48, 1.06, 21.29], [0.02, 7.35, 21.97], [1.47, 4.9, 22.63], [0.02, 2.47, 23.37], [1.46, 0.06, 24.05], [0.01, 6.31, 24.67], [1.46, 3.86, 25.42], [2.9, 8.19, 2.55], [4.34, 1.9, 3.3], [2.88, 4.34, 3.92], [4.33, 6.74, 4.6], [2.88, 0.42, 5.34], [4.32, 2.85, 5.98], [2.86, 5.28, 6.66], [4.32, 7.65, 7.38], [2.86, 1.36, 8.06], [4.29, 3.8, 8.68], [2.84, 6.19, 9.45], [4.31, 8.57, 10.13], [2.76, 2.37, 10.72], [4.32, 4.7, 11.44], [2.9, 7.02, 12.24], [3.98, 0.93, 12.72], [2.88, 3.35, 13.44], [4.53, 7.83, 14.6], [2.83, 5.63, 14.99], [4.39, 3.07, 15.83], [2.99, 0.67, 16.48], [4.38, 6.9, 17.2], [2.94, 4.55, 17.85], [4.39, 2.06, 18.54], [2.92, 8.34, 19.22], [4.39, 5.92, 19.92], [2.93, 3.49, 20.59], [4.37, 1.06, 21.3], [2.92, 7.34, 21.97], [4.37, 4.89, 22.65], [2.92, 2.48, 23.37], [4.36, 0.06, 24.06], [2.91, 6.31, 24.67], [4.36, 3.86, 25.43], [5.8, 8.19, 2.54], [7.25, 1.9, 3.3], [5.79, 4.34, 3.92], [7.24, 6.74, 4.59], [5.78, 0.42, 5.32], [7.23, 2.85, 6.0], [5.77, 5.27, 6.66], [7.22, 7.66, 7.36], [5.76, 1.36, 8.03], [7.2, 3.79, 8.73], [5.77, 6.17, 9.44], [7.21, 8.58, 10.08], [5.69, 2.32, 10.71], [7.26, 4.69, 11.55], [5.78, 6.98, 12.24], [6.88, 0.76, 12.72], [5.78, 3.2, 13.4], [7.52, 7.65, 14.64], [5.88, 5.43, 15.08], [7.33, 3.07, 15.76], [5.91, 0.66, 16.46], [7.27, 6.9, 17.25], [5.85, 4.48, 17.86], [7.31, 2.07, 18.53], [5.83, 8.36, 19.25], [7.28, 5.92, 19.93], [5.83, 3.47, 20.6], [7.28, 1.06, 21.3], [5.83, 7.34, 21.99], [7.27, 4.89, 22.64], [5.82, 2.47, 23.37], [7.27, 0.06, 24.06], [5.81, 6.31, 24.68], [7.26, 3.86, 25.43]]}, "notes_on_the_results": {"doubts": ["For the Ag interstitial, at the boundary: its highest hop along [11-4] moves 3 atoms at once, by 7.2 Å in all, in a cell only 8.7 Å wide, so its barrier may depend on that width."]}, "run_times": ["search for forms and paths on the learned potential PET-MAD, 2 runs (119 to 121 atoms): 207 to 1,148 s each on 16 vCPUs (AMD EPYC).", "r²SCAN relaxations of forms, paths and saddles in the DFT code, 21 runs (107 to 121 atoms): 90 to 1,063 s each on 8 vCPUs (AMD EPYC, Intel Xeon).", "search for forms and paths on the learned potential PET-MAD, 13 runs (107 to 121 atoms): 2 to 2,481 s each on 8 vCPUs (AMD EPYC, Intel Xeon).", "r²SCAN single point, with a search for lower electronic states, in the DFT code, 15 runs (107 to 121 atoms): 28 to 43 s each on one H200.", "PBEsol stresses of the perfect crystal, for its lattice, in the DFT code (1 atoms): 7 s on 16 vCPUs (AMD EPYC).", "PBEsol single point, with a search for lower electronic states, in the DFT code, 6 runs (107 to 119 atoms): 16 to 22 s each on one H200.", "RPBE stresses of the perfect crystal, for its lattice, in the DFT code (1 atoms): 5 s on 16 vCPUs (AMD EPYC).", "RPBE single point, with a search for lower electronic states, in the DFT code, 6 runs (107 to 119 atoms): 10 to 18 s each on one H200.", "PBEsol single point, with a search for lower electronic states, in the DFT code, 6 runs (108 to 121 atoms): 62 to 465 s each on 16 vCPUs (AMD EPYC, Intel Xeon).", "RPBE single point, with a search for lower electronic states, in the DFT code, 6 runs (108 to 121 atoms): 65 to 466 s each on 16 vCPUs (AMD EPYC, Intel Xeon).", "r²SCAN single point, with a search for lower electronic states, in the DFT code, 3 runs (108 to 109 atoms): 186 to 476 s each on 16 vCPUs (AMD EPYC, Intel Xeon)."]}